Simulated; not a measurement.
{"material": "amorphous C₆₅B₂₁N₁₄ at 1.827 g/cm³", "nominal_atomic_percent": {"B": 21.0, "C": 65.0, "N": 14.0}, "how_its_cells_were_made": "Learned potentials (NEPs) cooled 6 melts of about 103 atoms (starting temperature 4000 K) at 35 K/ps, at the stated density. Of several coolings of each, the amorphous one of lowest energy was annealed by the learned potential PET-MAD. The amorphous ones were 1 from NEP89. VASP, in r²SCAN+rVV10 without spin, then relaxed each glass's atoms at 0 K. Springs hindered gas molecules from forming while it was hot. The density is an input. So fast a quench leaves far more dangling bonds than a real film has, and the composition may really crystallise or unmix.", "no_result": "Its thermal conductivity was to be calculated by the theory of Allen and Feldman, in r²SCAN+rVV10 by our DFT code. Our mean needs 3 amorphous cells with a value, and it had 1.", "notes_on_the_results": {"remarks": ["5 of the 6 melts ended with crystallites or stacked layers, and are left out."]}, "run_times": ["r²SCAN+rVV10 relaxation, perturbation theory and Allen–Feldman sums in our DFT code (103 atoms): 396 s on 16 vCPUs (AMD EPYC)."]}